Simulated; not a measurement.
{"property": "cleavage with guests", "host": "Cu", "host_structure": "fcc", "plane": "(1 1 1)", "guest": "In on Cu sites", "coverage": "6.03 per nm², which is 1 in 3 of the plane's own cells", "series": ["The cleavage of fcc Cu on (1 1 1), with guests on Cu sites, 1 in 3 cells", "The cleavage of fcc Cu on (1 1 1), with In on Cu sites"], "definition": "The guests lie in an ordered sheet at the cut. The work of separation is the energy to part the crystal at a cut, per unit area, and so is the sum of the two new faces' energies. The rigid one moves the two sides apart with no atom relaxed, and the traction is its slope with the opening. The relaxed work's change for each guest is the guest's energy on the new face less that in the crystal, which is the segregation energy in Rice and Wang's theory of embrittlement. A negative one weakens the crystal. The number of guests is fixed, as in a fast fracture, and every cell is neutral. The relaxed work takes them from their lowest form in the crystal to their lowest on a face, and the rigid one parts the crystal as it has relaxed around them. The rigid values are those of one cut. The cut one layer further along, or one that leaves the guests on the other half, can be weaker. Other defects of the same atoms in the crystal, such as an interstitial guest beside a vacancy, weren't searched, and may be lower. The z axis is the plane's normal, so a slab's upper face is (1 1 1).", "method": "r²SCAN in VASP 6.6.1 (a patched build), on 21 sites that are 14.4 Å thick, in a cell of 4.38 × 4.38 Å at 60°, with about 12.5 Å of vacuum once they're apart. The learned potential PET-MAD ranked the plane's cuts, of which r²SCAN's lowest was taken, and searched the clean faces for a reconstruction in this cell. It then relaxed the guest from the faces' outermost Cu sites, and from each sort of Cu site in the crystal, in 22 relaxations. r²SCAN relaxed the lowest forms, and every value and structure here is DFT's. In the crystal the plane's lattice and the cell's lean were held, and its height relaxed on the coarser mesh, so the traction at no opening isn't quite zero. The guest was given no moment of its own in its relaxations. Proposed forms in which a layer peels off, or a whole dense plane of a clean face slides onto other sites, were left out, since in a metastable crystal they begin another phase. The slab's middle, with 3 of its atoms, was held as in the crystal. The rest was relaxed on 48 k-points, and the energy is on 144 k-points, with Methfessel–Paxton smearing of 0.3 eV and, where its faces differ, a dipole correction. A relaxation had that only if the slab has a gap and its two vacuum levels differ by over 1 eV. The closed cell has the same points in the plane, and its cut was opened by lengthening its third vector, with fewer points along that as it opens, which can move the curve's tail by up to 3% of the work. All values are from plane waves to 600 eV and the PAW datasets Cu_GW and In_d_GW. Stresses were corrected for the basis's Pulay stress. The clean cells were run without spin. PBEsol, RPBE and r²SCAN+rVV10 repeated the key energies, and the traction at r²SCAN's peak, as single points on its structures, strained to their own lattices, but for r²SCAN+rVV10, which is on r²SCAN's. The other functionals had the starting moments of r²SCAN's magnetic states, and tried no others. Bader's charges are from critic2. Neighbours are listed out to 3.08 Å, or to 1.22 times the nearest one's distance if that is more, and gaps are those on the k-mesh. There is no spin–orbit coupling, zero-point motion or temperature.", "known_errors": "On the cases calculated so far, the main method missed its check against published measurements, most of them taken from abstracts or at second hand: against solutes' measured enthalpies of segregation to elements' surfaces, the sign was right in 63 of 69. The size was off by 85% (0.33 eV) at the median of 30, and typically 1.7 times the measured one, and the order was right in 87% of the pairs whose measurements differ by over 30%. In a few tests, a finer k-mesh, a thicker slab or single points in a second code, our DFT code, moved a guest's change in the relaxed work by about 0.01 eV, or under 1% of its cell's work. A harder search of 9 random cases moved none by over 0.01 eV. Those forms are included, but a face, or a guest on a site, may have a lower one too. The changes in the rigid work and the traction depend far more on the guest's form, and on how it lies to the cut: with N in AlN, two equally low forms give the first as 0.0 and −1.0 eV. ", "change_in_the_relaxed_work_eV_per_guest": {"r2SCAN": -1.28, "PBEsol": -1.22, "RPBE": -1.02, "r2SCAN+rVV10": -1.29}, "agreement_on_that_change": "The methods agree on the sign. They span 0.27 eV, or 22% of their mean size.", "change_in_the_relaxed_work_percent": {"r2SCAN": -39.4, "PBEsol": -36.2, "RPBE": -42.0, "r2SCAN+rVV10": -33.3}, "change_in_the_rigid_work_eV_per_guest": {"r2SCAN": -0.93, "PBEsol": -0.9, "RPBE": -0.74, "r2SCAN+rVV10": -0.95}, "change_in_the_peak_traction_percent": {"r2SCAN": -26.8, "PBEsol": -24.5, "RPBE": -26.4, "r2SCAN+rVV10": -25.2}, "agreement_on_the_traction's_change": "The methods agree on the sign. They span 2.3 percentage points, or 9% of their mean size.", "relaxed_work_of_separation_J_per_m2": {"with_guests": {"r2SCAN": 1.907, "PBEsol": 2.1, "RPBE": 1.291, "r2SCAN+rVV10": 2.48}, "clean": {"r2SCAN": 3.15, "PBEsol": 3.29, "RPBE": 2.23, "r2SCAN+rVV10": 3.73}}, "peak_traction_GPa": {"with_guests": {"r2SCAN": 16.2, "PBEsol": 17.9, "RPBE": 12.7, "r2SCAN+rVV10": 18.0}, "clean": {"r2SCAN": 22.1, "PBEsol": 23.7, "RPBE": 17.3, "r2SCAN+rVV10": 24.0}}, "cut": {"bonds_broken_in_the_cell": "9 Cu–Cu of 2.53 Å", "outermost_atoms": "3 Cu on both faces", "gap_between_its_atomic_planes_ang": 2.06}, "perfect_crystal_r2SCAN": {"space_group": "Fm-3m (225)", "conventional_cell_to_which_the_indices_refer": {"a_ang": 3.573}, "atoms": [{"element": "Cu", "neighbours_ang": "12 Cu at 2.527", "bader_charge_e": 0.0}]}, "guest_in_the_crystal_r2SCAN": {"distance_from_the_cut's_middle_ang": 1.12, "neighbours_ang": "6 Cu at 2.527, 6 Cu at 2.688", "bader_charge_e": 0.41, "expansion_along_the_normal_ang": 0.34, "starts_on_the_coarser_mesh": [{"start": "one of the search's", "ended": "as the one given"}], "structure": {"cell_ang": [[3.79, -2.188, 0.0], [3.79, 2.188, 0.0], [-1.263, 0.729, 14.778]], "atoms_ang": ["Cu 1.239 0.743 1.184", "Cu 2.525 1.456 3.243", "Cu 3.789 2.188 5.303", "Cu 5.054 2.917 7.361", "Cu 6.315 3.644 9.423", "Cu 7.558 4.362 11.482", "Cu 3.813 0.744 1.185", "Cu 5.055 1.461 3.243", "Cu 6.317 2.188 5.306", "Cu 7.581 2.918 7.364", "Cu 8.845 3.650 9.423", "Cu 10.131 4.362 11.483", "Cu 11.370 5.106 13.722", "Cu 6.316 0.703 1.185", "Cu 7.577 1.461 3.244", "Cu 8.843 2.189 5.303", "Cu 10.107 2.917 7.364", "Cu 11.373 3.645 9.423", "Cu 12.635 4.403 11.482", "Cu 13.897 5.105 13.722", "In 8.844 5.106 13.722"]}}, "guest_on_a_face_r2SCAN": {"face": "upper", "height_over_the_host's_outermost_atom_ang": 0.65, "neighbours_ang": "6 Cu at 2.610, 3 Cu at 3.060", "bader_charge_e": 0.37, "work_function_eV": {"upper_face": 4.24, "lower_face": 4.85}, "starts_on_the_coarser_mesh": [{"start": "one of the search's", "ended": "as the one given"}], "structure": {"cell_ang": [[3.79, -2.188, 0.0], [3.79, 2.188, 0.0], [0.0, 0.0, 24.9]], "atoms_ang": ["Cu 1.264 0.722 6.295", "Cu 2.527 1.453 8.336", "Cu 3.790 2.185 10.388", "Cu 5.054 2.918 12.439", "Cu 6.315 3.649 14.504", "Cu 7.582 4.383 16.560", "Cu 3.791 0.722 6.295", "Cu 5.054 1.453 8.336", "Cu 6.318 2.185 10.388", "Cu 7.581 2.918 12.439", "Cu 8.844 3.652 14.504", "Cu 10.106 4.383 16.560", "Cu 11.370 5.118 18.599", "Cu 6.317 0.722 6.295", "Cu 7.580 1.453 8.336", "Cu 8.844 2.186 10.388", "Cu 10.107 2.918 12.439", "Cu 11.373 3.649 14.504", "Cu 12.634 4.380 16.562", "Cu 13.898 5.118 18.599", "In 8.844 5.118 19.252"]}}, "clean_slab_r2SCAN": {"work_function_eV": 4.85, "largest_move_from_the_crystal's_sites_ang": 0.03}, "rigid_opening_with_guests_r2SCAN": {"columns": ["opening_ang", "energy_J_per_m2", "traction_GPa"], "rows": ["0 | 0.0 | 0.51", "0.25 | 0.208 | 13.7", "0.45 | 0.514 | 16.2", "0.65 | 0.831 | 15.4", "0.9 | 1.186 | 12.9", "1.4 | 1.695 | 7.72", "2.2 | 2.073 | 2.34", "apart | 2.249 | –"]}, "rigid_opening_clean_r2SCAN": {"columns": ["opening_ang", "energy_J_per_m2", "traction_GPa"], "rows": ["0 | 0.0 | -0.07", "0.25 | 0.282 | 18.6", "0.45 | 0.702 | 22.1", "0.65 | 1.141 | 21.2", "0.9 | 1.628 | 17.7", "1.4 | 2.323 | 10.6", "2.2 | 2.871 | 4.16", "apart | 3.151 | –"]}, "run_times": ["r²SCAN relaxation of the crystal, in VASP (1 atoms): 227 s on 16 vCPUs (AMD EPYC).", "a search of cuts and their faces on the learned potential PET-MAD (7 atoms): 66 s on 16 vCPUs (Intel Xeon).", "r²SCAN relaxation of a slab, in VASP (7 atoms): 104 s on 16 vCPUs (AMD EPYC).", "r²SCAN relaxation of a slab, from a shake, in VASP (7 atoms): 236 s on 16 vCPUs (AMD EPYC).", "a search of faces in a wider cell on the learned potential PET-MAD (21 atoms): 143 s on 16 vCPUs (Intel Xeon).", "r²SCAN relaxation of a slab, in VASP, 2 runs (21 atoms): 180 to 458 s each on 32 vCPUs (AMD EPYC, Intel Xeon).", "r²SCAN relaxation of a slab, from a shake, in VASP (21 atoms): 922 s on 32 vCPUs (AMD EPYC).", "a search of a guest's sites on the learned potential PET-MAD (21 atoms): 81 s on 16 vCPUs (AMD EPYC).", "r²SCAN single point of the closed cell, in VASP, 3 runs (21 atoms): 164 to 1,071 s each on 32 vCPUs (AMD EPYC).", "r²SCAN single point of a slab, in VASP, 4 runs (21 atoms): 316 to 1,035 s each on 32 vCPUs (AMD EPYC, Intel Xeon).", "r²SCAN single point of a partly opened cut, in VASP, 12 runs (21 atoms): 318 to 808 s each on 32 vCPUs (AMD EPYC, Intel Xeon).", "PBEsol relaxation of the crystal, in VASP (1 atoms): 38 s on 16 vCPUs (AMD EPYC).", "PBEsol single point of the closed cell, in VASP, 2 runs (21 atoms): 403 to 495 s each on 32 vCPUs (AMD EPYC, Intel Xeon).", "PBEsol single point of a slab, in VASP, 4 runs (21 atoms): 108 to 409 s each on 32 vCPUs (AMD EPYC, Intel Xeon).", "PBEsol single point of a partly opened cut, in VASP, 2 runs (21 atoms): 450 to 589 s each on 32 vCPUs (AMD EPYC).", "RPBE relaxation of the crystal, in VASP (1 atoms): 43 s on 16 vCPUs (AMD EPYC).", "RPBE single point of the closed cell, in VASP, 2 runs (21 atoms): 544 to 595 s each on 32 vCPUs (AMD EPYC).", "RPBE single point of a slab, in VASP, 4 runs (21 atoms): 114 to 458 s each on 32 vCPUs (AMD EPYC, Intel Xeon).", "RPBE single point of a partly opened cut, in VASP, 2 runs (21 atoms): 272 to 348 s each on 32 vCPUs (Intel Xeon).", "r²SCAN+rVV10 single point of the closed cell, in VASP, 2 runs (21 atoms): 555 to 853 s each on 32 vCPUs (AMD EPYC, Intel Xeon).", "r²SCAN+rVV10 single point of a slab, in VASP, 4 runs (21 atoms): 225 to 1,011 s each on 32 vCPUs (AMD EPYC, Intel Xeon).", "r²SCAN+rVV10 single point of a partly opened cut, in VASP, 2 runs (21 atoms): 608 to 811 s each on 32 vCPUs (AMD EPYC).", "r²SCAN relaxation of the crystal with its guest, in VASP (21 atoms): 731 s on 32 vCPUs (AMD EPYC)."]}